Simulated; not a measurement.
{"series": "Wet etching by OH⁻, with 3 further water molecules: Si–OSiH₃, with OH or F on the centre", "what_changes": "the number of F groups on the centre", "about": "These values are gathered from the members' own records, and the series may have further members that aren't given here. A pair of members is compared in the methods that have both. The methods disagree on it if two put it in opposite orders, each by more than any stated margin, and it's otherwise too close to tell if one is within that margin. Signs are counted likewise. A percentage is null where the mean size is within the margin. Agreement between methods doesn't show that they're right.", "quantities": [{"quantity": "the free-energy barrier at 25 °C, in kJ/mol, as the largest rise from the separate reactants, their complex or an intermediate", "methods_and_checks": ["Each cluster is a free molecule, whose name gives the bond that breaks after a dash, or as atoms 1 and 2 of its SMILES, and one step's rate isn't a film's etch rate. The functionals' values are def2-TZVPD single points by PySCF 2.15.1, in SMD water unless another continuum is named, on B3LYP-D4's structures, which a learned potential proposed, and with B3LYP-D4's vibrations. Any CCSD(T) is Psi4 1.11's DLPNO, with MP2's correction to the basis limit and ωB97M-V's solvation. The separate reactants are the cluster alone, and the etchant with its waters, each at 1 mol/L but for water, which is pure. Every method's barrier is along the path whose top is the lowest found by ωB97M-V, though it may start from a minimum beside that path, and every method's highest free energy is on that same path, which needn't be the lowest by the other methods. These calculations missed their check against measurements. ωB97M-V's barriers are 13 kJ/mol (17%) off on average for molecules in water, and order 49 of 53 clearly different pairs rightly, but its differences are about as far off as the measured ones are large. Against films' etch rates it's 27 kJ/mol (30%) off for Si, Ge and their compounds, and 44 (54%) too low for metals' oxides. It orders only 24 of 35 clear pairs of films rightly, and wrongly makes nitride faster than silica in dilute HF, and Ge slower than Si in H₂O₂.", "Water's own path also runs in such a bath, so a barrier above water's doesn't mean that this etchant slows the step."], "members": [{"member": "Si(OH)₃–OSiH₃", "note": "Associative.", "ωB97M-V": 55.4, "PBE0-D3(BJ)": 64.0, "LC-ωPBE-D3(BJ)": 59.8, "ωB97M-V in C-PCM": 52.2}, {"member": "Si(OH)₂F–OSiH₃", "note": "Associative.", "ωB97M-V": 53.9, "PBE0-D3(BJ)": 58.6, "r²SCAN-D4": 52.4, "LC-ωPBE-D3(BJ)": 55.2, "CCSD(T)": 58.8, "ωB97M-V in C-PCM": 46.3}, {"member": "Si(OH)F₂–OSiH₃", "note": "Associative.", "ωB97M-V": 62.2, "PBE0-D3(BJ)": 55.2, "r²SCAN-D4": 50.8, "LC-ωPBE-D3(BJ)": 63.4, "CCSD(T)": 64.2, "ωB97M-V in C-PCM": 56.4}, {"member": "SiF₃–OSiH₃", "note": "Associative.", "ωB97M-V": 66.0, "PBE0-D3(BJ)": 64.2, "r²SCAN-D4": 54.9, "LC-ωPBE-D3(BJ)": 62.5, "CCSD(T)": 78.1, "ωB97M-V in C-PCM": 65.8}]}, {"quantity": "the path's highest free energy above the separate reactants at 25 °C, in kJ/mol", "methods_and_checks": ["Each cluster is a free molecule, whose name gives the bond that breaks after a dash, or as atoms 1 and 2 of its SMILES, and one step's rate isn't a film's etch rate. The functionals' values are def2-TZVPD single points by PySCF 2.15.1, in SMD water unless another continuum is named, on B3LYP-D4's structures, which a learned potential proposed, and with B3LYP-D4's vibrations. Any CCSD(T) is Psi4 1.11's DLPNO, with MP2's correction to the basis limit and ωB97M-V's solvation. The separate reactants are the cluster alone, and the etchant with its waters, each at 1 mol/L but for water, which is pure. Every method's barrier is along the path whose top is the lowest found by ωB97M-V, though it may start from a minimum beside that path, and every method's highest free energy is on that same path, which needn't be the lowest by the other methods. These calculations missed their check against measurements. ωB97M-V's barriers are 13 kJ/mol (17%) off on average for molecules in water, and order 49 of 53 clearly different pairs rightly, but its differences are about as far off as the measured ones are large. Against films' etch rates it's 27 kJ/mol (30%) off for Si, Ge and their compounds, and 44 (54%) too low for metals' oxides. It orders only 24 of 35 clear pairs of films rightly, and wrongly makes nitride faster than silica in dilute HF, and Ge slower than Si in H₂O₂.", "Water's own path also runs in such a bath, so a barrier above water's doesn't mean that this etchant slows the step."], "members": [{"member": "Si(OH)₃–OSiH₃", "ωB97M-V": 37.4, "PBE0-D3(BJ)": 42.7, "LC-ωPBE-D3(BJ)": 46.1, "CCSD(T)": 41.6, "ωB97M-V in C-PCM": 31.7}, {"member": "Si(OH)₂F–OSiH₃", "ωB97M-V": 26.9, "PBE0-D3(BJ)": 28.7, "r²SCAN-D4": 19.8, "LC-ωPBE-D3(BJ)": 32.9, "ωB97M-V in C-PCM": 17.1}, {"member": "Si(OH)F₂–OSiH₃", "ωB97M-V": 17.6, "PBE0-D3(BJ)": 19.4, "r²SCAN-D4": 11.7, "LC-ωPBE-D3(BJ)": 22.4, "CCSD(T)": 25.7, "ωB97M-V in C-PCM": 10.9}, {"member": "SiF₃–OSiH₃", "ωB97M-V": 32.9, "PBE0-D3(BJ)": 36.5, "r²SCAN-D4": 30.0, "LC-ωPBE-D3(BJ)": 36.6, "CCSD(T)": 36.2, "ωB97M-V in C-PCM": 40.0}]}]}